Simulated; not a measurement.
{"formula": "SbSiSe3", "space_group": "R-3", "property": "pair of antisites", "of": {"defect": "Sb and Si on each other's sites", "charge": 0}, "method": {"name": "r²SCAN+rVV10 supercell, relaxed in a fixed cell", "program": "dft", "known_error": "It wasn't checked against measurement; in our tests larger cells changed it by up to 0.52 eV, and may change it by more where the two atoms aren't neighbours or leave their sites."}, "notes": ["Two nearby atoms of unlike elements, from among Sb and Si, were exchanged in a supercell of 70 atoms that repeats every 12.3 Å, and all atoms were relaxed in the fixed cell.", "Only the neutral defect was calculated, though in a crystal with a gap a charged one may cost less.", "The values leave out spin–orbit coupling.", "The remaining notes are on the crystal's structure and ground state.", "Without spin–orbit coupling, a narrow gap in r²SCAN+rVV10 of a compound of Sb, Te, Hg or Tl can be too wide as well as too narrow."], "structure": {"cell": {"a": 6.701, "c": 20.375}, "sites": [["Sb", "6c", 0, 0, 0.1663], ["Si", "6c", 0, 0, 0.4439], ["Se", "18f", 0.0004, 0.3259, 0.5902]], "relaxed_in": "r²SCAN+rVV10", "starting_structure": "a guess, made by putting other elements into a known structure and scaling its cell"}, "values": {"energy_to_exchange_two_nearby_atoms_eV": 1.71}, "ground_state": {"method": "r²SCAN+rVV10", "program": "dft", "energy_above_hull_meV_per_atom": 24, "magnetic_order": "none"}, "notes_on_the_results": {"notes": ["The pair is Sb–Si (4.03 Å), whose exchange takes 1.71 eV.", "The mean distance to the atoms that were nearest to each site goes from 2.91 to 2.55 Å with Si on Sb's site (6 Se, which end at 2.40 to 2.72 Å) and from 2.29 to 2.70 Å with Sb on Si's site (1 Si and 3 Se, which end at 2.60 to 2.77 Å). The distances that shorten by 0.4 Å or more, to under 3.6 Å, are 1 Se–Si from 2.91 to 2.40 Å, 1 Se–Si from 2.92 to 2.50 Å, 1 Se–Se from 3.91 to 3.22 Å, 2 Se–Se from 3.91 to 3.35 Å and 2 Se–Se from 3.92 to 3.46 Å. In all, 1 Sb, 1 Si and 1 Se move by 0.6 to 0.9 Å.", "The crystal's gap in r²SCAN+rVV10 is 0.73 eV, and the swap leaves 2.0 empty states in it, about 0.5 eV above the valence band.", "A learned potential (PET-OMat) gave DFT its first guess, and found no other low minimum by pushing the atoms around this pair, leaving aside any in which it goes back."]}, "run_times": {"this_property": ["The learned potential PET-OMat, relaxations of a supercell with an antisite pair (70 atoms, 1 defect position): 37 s on 16 vCPUs (Intel Xeon).", "r²SCAN+rVV10 relaxation in a fixed cell, 2 runs (70 atoms, 2×2×2 k-mesh, 6 steps): 69 to 87 s each on 16 vCPUs (AMD EPYC).", "r²SCAN+rVV10 single point, 4 runs (70 atoms): from 58 s (2×2×2 k-mesh, spin-polarised) to 91 s (3×3×3 k-mesh) on 16 vCPUs (AMD EPYC), summing to 4.9 min.", "r²SCAN+rVV10 single point, 2 runs (10 atoms): 8 s (56 k-points) and 14 s (189 k-points) on 4 vCPUs (AMD EPYC).", "Together these used 2.2 vCPU-hours.", "Its runs, timed or not, include those on the perfect crystal."]}}